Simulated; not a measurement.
{"formula": "Ba2Ir7O18", "space_group": "P-1", "property": "altermagnetism and spin splitting", "method": {"name": "r²SCAN", "program": "dft", "known_error": "Its classing of a given order agreed with a second analysis for all 137 antiferromagnets in our tests, so it is as sure as the calculated order and structure."}, "notes": ["These values belong to the calculated collinear order, which may well not be the real one, and another order would have others.", "The values leave out spin–orbit coupling.", "The remaining notes are on the crystal's structure and ground state.", "Without a U, r²SCAN can turn an insulating oxide or halide with moments into a metal.", "The magnetic orders were compared without spin–orbit coupling, which is strong on Ir, and can change which is lowest.", "r²SCAN can give a metal moments that are too large, or that the real one lacks, and can choose the wrong order."], "caution": "The crystal's structure or ground state is in some doubt; see the notes after the results.", "structure": {"cell": {"a": 6.787, "b": 7.09, "c": 7.592, "alpha": 92.66, "beta": 95.89, "gamma": 115.02}, "sites": [["Ba", "2i", 0.3152, 0.6876, 0.1234], ["Ir", "1a", 0, 0, 0], ["Ir", "2i", 0.1736, 0.3776, 0.699], ["Ir", "2i", 0.1911, 0.8726, 0.6847], ["Ir", "2i", 0.3959, 0.2801, 0.3842], ["O", "2i", 0.0778, 0.2759, 0.9224], ["O", "2i", 0.0941, 0.6, 0.7766], ["O", "2i", 0.0981, 0.1276, 0.251], ["O", "2i", 0.0984, 0.7639, 0.4424], ["O", "2i", 0.2735, 1.0009, 0.9292], ["O", "2i", 0.2787, 0.1652, 0.6121], ["O", "2i", 0.3172, 0.5069, 0.4851], ["O", "2i", 0.4722, 0.555, 0.8097], ["O", "2i", 0.4933, 0.92, 0.6694]], "relaxed_in": "r²SCAN", "starting_structure": "a guess, made by putting other elements into another crystal's structure, and relaxing or resizing it with learned potentials"}, "values": {"is_altermagnet": false, "largest_spin_moment_within_a_sphere_μB": 0.32}, "ground_state": {"method": "r²SCAN", "program": "dft", "energy_above_hull_meV_per_atom": 0, "magnetic_order": "antiferromagnetic", "kind_of_order_is_decided_in_this_method": false}, "notes_on_the_results": {"notes": ["In the calculated order, spins are opposed in all of the Ir2–Ir4 pairs at 3.06 Å and in none at 3.15 Å. An element's sites are numbered as they come in the structure. The real crystal's pattern can be another.", "It isn't an altermagnet, since a translation takes one spin's atoms to the other's, which makes the two spins' bands the same at every k-point. None of the orders that were searched is one.", "The remaining notes are on the crystal's structure and ground state.", "The magnetic order is undecided, since the lowest states are too close to rank with confidence.", "Spin–orbit coupling takes the ground state's density of states at the Fermi level from 0.35 to 0.45 per eV per atom.", "Spin–orbit coupling takes the ground state's largest spin moment from 0.32 to 0.13 μB."]}}